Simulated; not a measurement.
{"formula": "CoTaTe4", "space_group": "Pmn2_1", "property": "plasma frequency and Fermi velocity", "method": {"name": "r²SCAN+rVV10", "program": "The DFT code and BoltzTraP2 26.3.1", "known_error": "In our tests on 28 metals, its plasma frequencies missed the measured ones by 13% in the median and were mostly too high, most of all in the magnets Fe and FeSn, at 1.7 and 2.6 times the measured."}, "notes": ["BoltzTraP2 interpolated the bands from 1122 irreducible k-points. The sums over the Fermi surface are at 300 K, without spin–orbit coupling. The plasma frequency is Drude's, unscreened. All electrons are taken to have one mean free path λ, which isn't calculated. Correlations that make electrons heavier are left out."], "caution": "Some of these results are doubtful; see the notes after them.", "values": {"plasma_frequency_eV": 0.97, "rms_fermi_velocity_1e5_m_per_s": 2.58, "resistivity_times_mean_free_path_1e-16_ohm_m2": 150, "lowest_plasma_frequency_eV": 0.67, "highest_plasma_frequency_eV": 1.29, "resistivity_times_mean_free_path_along_best_axis_1e-16_ohm_m2": 84.4, "resistivity_times_mean_free_path_along_worst_axis_1e-16_ohm_m2": 280}, "structure": {"cell": {"a": 3.69, "b": 12.499, "c": 13.281}, "sites": [["Co", "2a", 0, 0.0358, 0], ["Co", "2a", 0, 0.2447, 0.4902], ["Ta", "2a", 0, 0.5589, 1.0004], ["Ta", "2a", 0, 0.7641, 0.4925], ["Te", "2a", 0, 0.0601, 0.4036], ["Te", "2a", 0, 0.1711, 0.852], ["Te", "2a", 0, 0.3561, 0.1093], ["Te", "2a", 0, 0.3785, 0.6409], ["Te", "2a", 0, 0.5616, 0.3857], ["Te", "2a", 0, 0.7056, 0.858], ["Te", "2a", 0, 0.8515, 0.0859], ["Te", "2a", 0, 0.9141, 0.6323]], "relaxed_in": "r²SCAN+rVV10", "starting_structure": "a guess, made by putting other elements into another crystal's structure, and relaxing or resizing it with learned potentials"}, "ground_state": {"method": "r²SCAN+rVV10", "program": "dft", "energy_above_hull_meV_per_atom": 9, "magnetic_order": "none"}, "notes_on_the_results": {"notes": ["The plasma frequency is 1.29 eV along a, 0.86 along c and 0.67 along b, with a root mean square of 0.97. On their own k-mesh, these sums have 0.14 states per eV and atom at the Fermi level.", "The resistivity times λ is 84.4 × 10⁻¹⁶ Ω m² along a, 220 along c and 280 along b, with a harmonic mean of 150.", "In this method it has few carriers, whose number rests on a slight overlap of the bands, so these figures are only rough."]}, "run_times": {"this_property": ["r²SCAN+rVV10 single point with band energies, 10 runs (24 atoms, 108 k-points): from 49 s (bands at 32 k-points) to 6.0 min (bands at 561 k-points) on 16 vCPUs (AMD EPYC), summing to 40 min.", "BoltzTraP2, band interpolation and Boltzmann transport, 5 runs (24 atoms, 9 bands): from 3 s (32 irreducible k-points) to 9 s (1,122 irreducible k-points) on 4 vCPUs (AMD EPYC), summing to 22 s.", "Together these used 11 vCPU-hours."]}}